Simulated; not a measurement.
{"material": "amorphous Al₆₁Si₂₁Y₁₃Ti₅ oxide", "family": "silicate, aluminate and oxynitride glasses", "design": {"Al": 61, "Mg": 0, "Sr": 0, "La": 0, "Y": 13, "Sc": 0, "Ta": 0, "Ti": 5, "nitrogen": 0}, "nominal_atomic_percent": {"Al": 23.19, "Si": 7.99, "Y": 4.94, "Ti": 1.9, "O": 61.98}, "method": "One small cell of this glass, which a learned potential quenched from the melt. r²SCAN in the DFT code relaxed the atoms without spin, in a cell whose volume the potential had set, and HSE06 was run on the result. A gap lies between a cell's highest filled and lowest empty levels at Γ, so tail and defect states count. The formation energy is from the elements' crystals and O₂ and N₂ molecules, with no correction. The quench is many orders of magnitude faster than any real melt's, and the glass has no hydrogen or pores, so a deposited film may be denser or lighter. This composition may crystallise or unmix when it is really melted.", "check_against_measurements": "None of these values has been checked against measurements.", "atoms_in_the_cell": {"Al": 18, "O": 49, "Si": 6, "Ti": 2, "Y": 4}, "shows_crystalline_order": false, "formation_energy_ev_per_atom": -3.169, "r2scan_gap_ev": 3.391, "hse06_gap_ev": 4.794, "relaxation": {"converged": true, "steps": 9, "energy_change_ev": -0.109, "largest_force_left_ev_per_angstrom": 0.057}, "structure_from_the_learned_potential": {"cubic_cell_side_angstrom": 9.965, "positions_angstrom": {"Al": [[0.887, 9.492, 7.671], [8.884, 9.258, 5.816], [2.837, 1.59, 6.244], [2.741, 5.952, 8.439], [8.02, 5.181, 1.433], [0.766, 7.632, 4.888], [0.269, 3.961, 9.521], [2.902, 2.431, 0.74], [9.9, 0.204, 2.906], [8.605, 1.968, 7.525], [4.923, 0.32, 4.234], [7.906, 0.625, 0.365], [9.796, 2.827, 2.165], [3.295, 8.604, 6.336], [2.03, 5.394, 3.375], [5.18, 4.716, 9.954], [5.571, 8.924, 1.45], [4.677, 7.717, 8.931]], "O": [[8.305, 2.912, 3.374], [6.677, 5.808, 4.442], [9.03, 3.886, 0.867], [9.541, 3.384, 7.99], [8.724, 0.429, 4.373], [9.601, 0.594, 7.112], [3.445, 4.423, 3.79], [4.094, 2.278, 7.262], [5.134, 9.386, 8.121], [1.154, 5.314, 8.735], [2.483, 6.775, 2.398], [5.93, 7.16, 7.304], [5.671, 4.21, 8.228], [7.247, 8.336, 2.019], [4.54, 9.157, 2.92], [7.558, 1.651, 8.899], [2.613, 8.139, 4.825], [8.408, 9.031, 9.693], [1.757, 2.804, 5.646], [1.388, 9.007, 9.223], [0.709, 8.717, 3.487], [3.237, 7.499, 7.696], [6.165, 0.541, 0.867], [8.764, 7.664, 4.764], [8.792, 5.727, 2.892], [8.81, 5.287, 5.669], [7.841, 2.407, 5.994], [3.863, 8.595, 0.392], [1.267, 2.879, 0.497], [8.297, 6.393, 0.224], [1.95, 9.729, 1.707], [0.379, 8.312, 6.471], [6.267, 4.748, 1.389], [3.526, 2.258, 2.362], [5.316, 4.059, 5.754], [6.212, 1.516, 4.104], [4.256, 3.275, 0.073], [4.924, 9.09, 5.644], [9.091, 1.078, 1.577], [3.503, 1.234, 4.679], [1.242, 5.964, 4.838], [7.355, 9.365, 6.549], [3.163, 1.0, 9.698], [3.161, 4.756, 7.202], [4.119, 6.042, 9.532], [1.086, 4.002, 2.91], [2.408, 0.061, 6.911], [0.892, 1.635, 3.223], [6.068, 7.723, 0.056]], "Si": [[2.536, 9.55, 0.214], [4.474, 3.847, 7.091], [8.276, 6.161, 4.329], [7.668, 7.833, 0.499], [7.804, 1.831, 4.467], [5.982, 8.735, 6.884]], "Ti": [[2.358, 2.675, 3.697], [2.632, 8.445, 2.935]], "Y": [[6.899, 5.288, 6.642], [5.532, 3.975, 3.524], [5.312, 1.501, 9.041], [0.787, 4.539, 6.471]]}}, "structure_relaxed_by_dft": {"cubic_cell_side_angstrom": 9.965, "positions_angstrom": {"Al": [[0.891, 9.509, 7.647], [8.891, 9.272, 5.778], [2.867, 1.598, 6.247], [2.737, 5.942, 8.429], [7.996, 5.198, 1.415], [0.772, 7.621, 4.876], [0.234, 3.992, 9.503], [2.861, 2.433, 0.731], [0.044, 0.186, 2.793], [8.585, 1.967, 7.517], [4.948, 0.312, 4.254], [7.9, 0.609, 0.353], [9.771, 2.85, 2.172], [3.298, 8.594, 6.318], [2.08, 5.383, 3.382], [5.157, 4.725, 0.03], [5.607, 8.92, 1.503], [4.642, 7.734, 8.99]], "O": [[8.281, 2.928, 3.368], [6.674, 5.827, 4.493], [9.008, 3.9, 0.864], [9.472, 3.427, 7.979], [8.772, 0.429, 4.33], [9.617, 0.621, 7.097], [3.48, 4.376, 3.756], [4.113, 2.285, 7.282], [5.17, 9.378, 8.173], [1.134, 5.325, 8.693], [2.529, 6.777, 2.402], [5.973, 7.169, 7.336], [5.677, 4.223, 8.275], [7.284, 8.327, 2.015], [4.551, 9.147, 2.946], [7.539, 1.636, 8.892], [2.623, 8.13, 4.803], [8.353, 9.017, 9.654], [1.768, 2.786, 5.651], [1.341, 9.02, 9.212], [0.727, 8.68, 3.466], [3.239, 7.502, 7.698], [6.162, 0.528, 0.878], [8.774, 7.661, 4.762], [8.74, 5.758, 2.875], [8.827, 5.282, 5.642], [7.856, 2.39, 5.973], [3.787, 8.597, 0.435], [1.245, 2.902, 0.444], [8.24, 6.379, 0.165], [1.84, 9.708, 1.699], [0.392, 8.332, 6.444], [6.245, 4.764, 1.433], [3.455, 2.148, 2.347], [5.367, 4.056, 5.794], [6.246, 1.488, 4.1], [4.236, 3.281, 0.121], [4.935, 9.092, 5.685], [9.11, 1.084, 1.531], [3.55, 1.258, 4.689], [1.268, 5.955, 4.828], [7.362, 9.39, 6.536], [3.125, 0.996, 9.705], [3.18, 4.754, 7.199], [4.087, 6.04, 9.549], [1.126, 4.008, 2.88], [2.436, 0.062, 6.909], [0.858, 1.68, 3.216], [6.021, 7.722, 0.122]], "Si": [[2.48, 9.555, 0.216], [4.504, 3.85, 7.121], [8.267, 6.171, 4.327], [7.641, 7.827, 0.489], [7.839, 1.811, 4.45], [6.003, 8.739, 6.923]], "Ti": [[2.362, 2.649, 3.669], [2.645, 8.444, 2.917]], "Y": [[6.953, 5.295, 6.689], [5.588, 3.998, 3.575], [5.303, 1.497, 9.091], [0.786, 4.513, 6.45]]}}, "run_times": ["a learned potential's quench at 7 K/ps in LAMMPS, 4 melts to a run, 4 runs (397 to 402 atoms): 2,824 to 3,056 s each on 4 vCPUs (Intel Xeon).", "a learned potential's quench of 6 small cells in LAMMPS (79 atoms): 280 s on 4 vCPUs (AMD EPYC).", "r²SCAN relaxation, 6 runs (79 to 81 atoms): 19 to 55 s each on 16 vCPUs (AMD EPYC, Intel Xeon).", "r²SCAN single point, 6 runs (79 to 81 atoms): 7 to 13 s each on 16 vCPUs (Intel Xeon).", "HSE06 single point, 6 runs (79 to 81 atoms): 23 to 28 s each on 16 vCPUs (Intel Xeon)."]}